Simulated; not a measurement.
{"material": "P-43m Cu₃VS₄(110) on Pnma YCrO₃(100)", "family": "junctions of semiconductors and insulators", "design": {"substrate": "YCrO3", "film": "Cu3VS4", "fit": 1}, "method": "One abrupt interface between two stoichiometric slabs in vacuum, at 0 K, with the film strained to the substrate. Indices are on the axes of each space group's standard setting. Each crystal was relaxed beforehand in r²SCAN+rVV10 in VASP. The learned potential PET-MAD ranked its faces and endings, and with D3 chose the arrangement, and but for magnetic metals and some other magnets set the film's thinning and inner displacements and each slab's far face, which DFT holds as they are. r²SCAN+rVV10 in our DFT code (PAW, 480 eV, dipole correction) relaxed up to 6 Å on each side of the interface, and the same atoms of each slab alone, for up to three pairs of endings. The values are those of the pair with the highest work of separation less the cost of its two cuts, which is the potential's less what the bare slabs gain in DFT. That pair's bare film is then compared, by its shape, with a table, made once beforehand, of the substrates that this library's calculations relaxed for the same cut of its face. Here the most like of them lies clearly above the lowest in a cell that tiles this one, of those with no more paired anions. So the film is also started from that lowest slab, strained to fit, and relaxed and run in the same way as the search's. It ends 0.21 J/m² lower, so the work of separation, the film's bare levels and the dipole are that film's. The field that carries the film's band edges to the interface in the joined cell is still fitted with the search's own film. Band edges are those of the unstrained bulk crystals in HSE06, plus any spin–orbit shift, lined up by the atoms' potentials in each slab's middle, and followed to the interface along any field there. The spin–orbit shifts of Cu₃VS₄ are from r²SCAN in VASP.", "check_against_measurements": {"summary": "The valence offsets were compared with published measurements on 103 pairs, whatever face was measured, and the conduction offsets on 40, many of them derived from measured gaps. They were 0.91 and 0.93 eV off (root mean square). Half of the valence offsets were within 0.38 eV, but 19 missed by over 1 eV, and the worst by 3.9 eV. Sorted afterwards, those with a face that is said to be made neutral by a partly filled plane, or with a warning of a field, did no better than predicting no change, and those with a gap of over 6 eV were about 1.2 eV off. The work and the dipole are unchecked. About a fifth of the library was added after this comparison: most of its magnets, ordered alloys and semimetals, every crystal of over 24 atoms, and those with Pr, Nd or a noble gas.", "properties": {"valence offset": {"bar": "missed, with a mean error in a change of 0.92 eV, against a bar of 0.35 and 1.76 for predicting no change", "least_change_taken_as_resolved": "0.95 eV"}, "conduction offset": {"bar": "missed, with a mean error in a change of 0.70 eV, against a bar of 0.35 and 1.42 for predicting no change", "least_change_taken_as_resolved": "0.95 eV"}}}, "warnings": ["HSE06 can miss a magnet's gap by over 1 eV. It makes those of iron(III)'s and chromium(III)'s oxides too wide, and those of manganese(II)'s compounds too narrow.", "Nothing tests how far the two crystals would react in time, or whether this interface could be grown. Other faces, endings or oxygen contents can give very different values."], "caution": "Some of these results are doubtful; see the notes after them.", "substrate": {"formula": "YCrO3", "space_group": "Pnma", "lattice_lengths_A": [5.527, 7.524, 5.227], "face": "(100)", "cells_in_the_ending": 1, "outer_planes_before_relaxing": "O₂, YO at 0.8 Å, Cr₂O at 1.2 Å, Y at 1.5 Å", "on_the_relaxed_bare_face": "each element's outermost atom lies at a depth of 0.0 Å for O, 0.7 Å for Y and 0.9 Å for Cr", "space_group_note": "The group is that without the spins. The cell was relaxed in a magnetic order of lower symmetry.", "hse06_gap_eV": 4.43, "r2scan_rvv10_gap_without_spin_orbit_coupling_eV": 2.53, "spin_orbit_coupling_included": false, "bare_ionisation_energy_eV": 6.52, "bare_electron_affinity_eV": 2.09}, "film": {"formula": "Cu3VS4", "space_group": "P-43m", "lattice_lengths_A": [5.342, 5.342, 5.342], "face": "(110)", "cells_in_the_ending": 1, "outer_planes_before_relaxing": "CuS, CuVS₂ at 1.9 Å (the cut goes through a plane of Cu₂S₂, and leaves it partly filled, with CuS)", "on_the_relaxed_bare_face": "each element's outermost atom lies at a depth of 0.0 Å for S, 1.7 Å for V and 1.8 Å for Cu", "note": "The lattice lengths are the unstrained crystal's, and the bare levels the strained film's.", "hse06_gap_eV": 2.0, "r2scan_rvv10_gap_without_spin_orbit_coupling_eV": 1.19, "spin_orbit_coupling_included": true, "bare_ionisation_energy_eV": 7.11, "bare_electron_affinity_eV": 5.11}, "fit": "1 cell of Cu₃VS₄(110) on 1 of YCrO₃(100), with [001] along [001], in 39.3 Å² and 118 atoms; the film is strained by −0.4% and −2.2% in the plane and +0.8% along its normal", "values": {"valence_offset_eV": 1.2, "conduction_offset_eV": -1.23, "work_of_separation_J_per_m2": 0.92, "shortest_distance_across_A": 1.86, "interface_dipole_eV": 1.79, "alignment": "straddling (type I), with the lower conduction edge in Cu₃VS₄ and the higher valence edge in Cu₃VS₄"}, "standard_errors": {}, "definitions": {"valence_offset_eV": "The film's valence edge less the substrate's.", "conduction_offset_eV": "The film's conduction edge less the substrate's.", "work_of_separation_J_per_m2": "The energy to part the interface into two relaxed slabs, with the film still strained.", "shortest_distance_across_A": "The shortest distance between an atom of the substrate and one of the film.", "interface_dipole_eV": "How far joining raises the film's levels against the substrate's, from where a common vacuum level puts them."}, "search": ["the learned potential PET-MAD, with D3's dispersion, relaxed 32 placings, and has a work of separation of 1.15 J/m² for this one, against its own bare slabs", "YCrO₃ ends, before relaxing and in one cell of its face, in O₂, YO at 0.8 Å, Cr₂O at 1.2 Å, Y at 1.5 Å", "Cu₃VS₄ ends, before relaxing and in one cell of its face, in CuS, CuVS₂ at 1.9 Å (the cut goes through a plane of Cu₂S₂, and leaves it partly filled, with CuS)", "the potential has no spin, and was given Ga in place of Cr"], "other_endings": [], "bonding": "shortest distance across 1.86 Å (Cu–O, the film's atom first); contacts within 1.17 times their covalent radii and 0.7 Å of both atoms' shortest: Cu–O 2.5 per nm² at 1.86 Å, S–Y 2.5 per nm² at 2.82 Å", "magnetism": ["bulk YCrO₃ is antiferromagnetic, with 2.8 µB on Cr, which came lowest from 4 collinear starts in VASP's r²SCAN before it was relaxed, by 7 meV for each magnetic atom; longer and non-collinear orders weren't tried, and the real crystal's may differ", "in our DFT code's spheres, which differ from VASP's, its magnetic atoms nearest the interface have 2.2 to 2.3 µB on Cr, against 2.2 µB on Cr at the bare face; inside the slab they have 2.3 µB on Cr", "YCrO₃'s cells are counted as magnetic ones, and its slab's moments needn't cancel", "YCrO₃'s edges leave out spin–orbit coupling", "with spins started as in the bulk, the joined cell has 0.0 µB, and its parts 0.0"], "moments_of_the_structures_atoms_bohr_magnetons": [-0.04, 0.04, -0.0, 0.0, 2.22, -2.22, -0.0, -0.0, -0.01, 0.01, -0.0, 0.0, 0.0, -0.0, -2.31, 2.31, 0.0, -0.0, 0.0, -0.0, -0.01, 0.01, 0.0, -0.0, 2.33, -2.33, 0.0, -0.0, -0.0, 0.0, 0.0, -0.0, 0.0, 0.0, -2.33, 2.33, -0.0, 0.0, 0.0, -0.0, -0.0, 0.0, 0.0, 0.0, 2.33, -2.33, -0.0, -0.0, -0.0, 0.0, 0.0, 0.0, -0.0, -0.0, -2.32, 2.32, -0.0, 0.0, -0.0, 0.0, 0.01, -0.0, -0.0, -0.0, 2.26, -2.22, 0.0, -0.0, -0.04, 0.02, -0.0, 0.0, -0.0, 0.0, 0.0, 0.0, -0.0, 0.0, 0.0, -0.0, -0.0, -0.0, 0.0, -0.0, -0.0, 0.0, 0.0, -0.0, -0.0, 0.0, -0.0, -0.0, -0.0, -0.0, -0.0, -0.0, -0.0, 0.0, -0.0, -0.0, -0.0, -0.0, -0.0, -0.0, -0.0, 0.0, -0.0, -0.0, -0.0, -0.0, -0.0, -0.0, -0.0, 0.0, -0.0, -0.0, -0.0, -0.0], "structure": {"cell_A": [[5.227, 0.0, 0.0], [0.0, 7.524, 0.0], [0.0, 0.0, 57.6]], "symbols": "O O Y O Cr Cr O Y O O O O Y O Cr Cr O Y O O O O Y O Cr Cr O Y O O O O Y O Cr Cr O Y O O O O Y O Cr Cr O Y O O O O Y O Cr Cr O Y O O O O Y O Cr Cr O Y O O Cu S Cu V S S S Cu Cu S Cu V S S S Cu Cu S Cu V S S S Cu Cu S Cu V S S S Cu Cu S Cu V S S S Cu Cu S Cu V S S S Cu", "substrate_atoms": 70, "positions_from_the_learned_potential_A": [[3.49, 3.61, 7.28], [3.49, 0.15, 7.29], [2.73, 5.64, 7.89], [0.54, 1.88, 7.89], [5.1, 0.13, 8.26], [5.1, 3.64, 8.26], [4.91, 5.64, 8.22], [2.65, 1.88, 8.4], [1.55, 4.16, 9.24], [1.55, 7.13, 9.24], [4.23, 3.37, 9.94], [4.23, 0.38, 9.94], [0.14, 5.64, 10.54], [2.04, 1.88, 10.71], [2.59, 0.02, 10.92], [2.59, 3.74, 10.92], [3.14, 5.64, 11.06], [5.13, 1.88, 11.35], [1.02, 4.18, 12.05], [1.02, 7.11, 12.05], [3.62, 3.35, 12.62], [3.62, 0.41, 12.62], [2.52, 5.64, 13.34], [0.56, 1.88, 13.52], [0.0, 0.0, 13.72], [0.0, 3.76, 13.72], [4.67, 5.64, 13.91], [2.71, 1.88, 14.09], [1.61, 4.17, 14.81], [1.61, 7.12, 14.81], [4.22, 3.35, 15.38], [4.22, 0.41, 15.38], [0.1, 5.64, 16.1], [2.06, 1.88, 16.28], [2.61, 0.0, 16.48], [2.61, 3.76, 16.48], [3.17, 5.64, 16.68], [5.13, 1.88, 16.86], [1.01, 4.17, 17.58], [1.01, 7.12, 17.58], [3.62, 3.35, 18.15], [3.62, 0.41, 18.15], [2.52, 5.64, 18.87], [0.56, 1.88, 19.05], [0.0, 0.0, 19.24], [0.0, 3.76, 19.24], [4.67, 5.64, 19.44], [2.71, 1.88, 19.62], [1.61, 4.17, 20.34], [1.61, 7.12, 20.34], [4.21, 3.35, 20.92], [4.21, 0.41, 20.93], [0.1, 5.65, 21.6], [2.08, 1.88, 21.88], [2.63, 7.52, 22.04], [2.63, 3.78, 22.01], [3.18, 5.64, 22.24], [5.1, 1.89, 22.43], [1.0, 4.15, 23.02], [1.0, 7.12, 23.04], [3.67, 3.38, 23.76], [3.64, 0.42, 23.75], [2.56, 5.6, 24.49], [0.39, 1.86, 24.69], [0.06, 7.42, 24.69], [0.11, 3.89, 24.71], [4.66, 5.66, 25.06], [2.54, 1.95, 25.17], [1.7, 3.95, 25.68], [1.69, 7.29, 25.69], [2.82, 3.26, 49.96], [3.85, 5.13, 50.32], [5.21, 5.21, 48.49], [2.59, 5.26, 48.49], [1.3, 3.37, 48.4], [1.36, 7.02, 48.53], [3.85, 5.27, 46.68], [2.54, 7.13, 46.58], [2.61, 3.38, 46.54], [3.85, 1.47, 46.46], [5.21, 1.47, 44.65], [2.6, 1.47, 44.65], [1.34, 7.18, 44.65], [1.34, 3.28, 44.65], [3.86, 1.47, 42.84], [2.59, 3.35, 42.75], [2.59, 7.12, 42.75], [3.85, 5.23, 42.66], [5.21, 5.23, 40.85], [2.6, 5.23, 40.84], [1.34, 3.42, 40.84], [1.34, 7.04, 40.84], [3.86, 5.23, 39.03], [2.59, 7.11, 38.94], [2.59, 3.35, 38.94], [3.85, 1.47, 38.85], [5.21, 1.47, 37.04], [2.6, 1.47, 37.04], [1.34, 7.18, 37.03], [1.34, 3.28, 37.04], [3.86, 1.47, 35.22], [2.59, 3.35, 35.13], [2.59, 7.12, 35.13], [3.85, 5.23, 35.04], [5.21, 5.23, 33.23], [2.6, 5.23, 33.23], [1.34, 3.42, 33.22], [1.34, 7.05, 33.24], [3.85, 5.24, 31.42], [2.63, 7.16, 31.37], [2.54, 3.38, 31.29], [3.86, 1.52, 31.22], [5.21, 1.52, 29.4], [2.59, 1.49, 29.42], [1.29, 7.19, 29.53], [1.4, 3.27, 29.32], [3.83, 1.38, 27.58], [2.0, 7.41, 27.51]], "relaxed_positions_A": [[3.49, 3.61, 7.28], [3.49, 0.15, 7.29], [2.73, 5.64, 7.89], [0.54, 1.88, 7.89], [5.1, 0.13, 8.26], [5.1, 3.64, 8.26], [4.91, 5.64, 8.22], [2.65, 1.88, 8.4], [1.55, 4.16, 9.24], [1.55, 7.13, 9.24], [4.23, 3.37, 9.94], [4.23, 0.38, 9.94], [0.14, 5.64, 10.54], [2.04, 1.88, 10.71], [2.59, 0.02, 10.92], [2.59, 3.74, 10.92], [3.14, 5.64, 11.06], [5.13, 1.88, 11.35], [1.02, 4.18, 12.05], [1.02, 7.11, 12.05], [3.62, 3.35, 12.62], [3.62, 0.41, 12.62], [2.52, 5.64, 13.34], [0.56, 1.88, 13.52], [0.0, 0.0, 13.72], [0.0, 3.76, 13.72], [4.67, 5.64, 13.91], [2.71, 1.88, 14.09], [1.61, 4.17, 14.81], [1.61, 7.12, 14.81], [4.22, 3.35, 15.38], [4.22, 0.41, 15.38], [0.1, 5.64, 16.1], [2.06, 1.88, 16.28], [2.61, 0.0, 16.48], [2.61, 3.76, 16.48], [3.17, 5.64, 16.68], [5.13, 1.88, 16.86], [1.01, 4.17, 17.58], [1.01, 7.12, 17.58], [3.62, 3.35, 18.15], [3.62, 0.41, 18.15], [2.52, 5.64, 18.87], [0.56, 1.88, 19.05], [0.0, 0.0, 19.24], [0.0, 3.76, 19.24], [4.67, 5.64, 19.44], [2.71, 1.88, 19.62], [1.61, 4.17, 20.34], [1.61, 7.12, 20.34], [4.21, 3.36, 20.9], [4.21, 0.4, 20.9], [0.08, 5.65, 21.61], [2.07, 1.88, 21.84], [2.63, 7.52, 22.02], [2.62, 3.76, 22.0], [3.16, 5.64, 22.21], [5.1, 1.88, 22.39], [0.98, 4.13, 23.03], [0.99, 7.14, 23.06], [3.66, 3.36, 23.66], [3.66, 0.4, 23.67], [2.61, 5.59, 24.45], [0.44, 1.87, 24.63], [0.1, 7.44, 24.7], [0.15, 3.84, 24.71], [4.76, 5.64, 24.98], [2.58, 1.94, 25.08], [1.77, 3.94, 25.64], [1.77, 7.29, 25.65], [2.84, 3.3, 49.91], [3.88, 5.17, 50.27], [5.24, 5.25, 48.45], [2.62, 5.29, 48.45], [1.33, 3.4, 48.36], [1.39, 7.05, 48.49], [3.88, 5.3, 46.63], [2.57, 7.16, 46.54], [2.64, 3.41, 46.5], [3.88, 1.5, 46.42], [5.24, 1.5, 44.61], [2.63, 1.5, 44.61], [1.37, 7.21, 44.61], [1.36, 3.31, 44.61], [3.88, 1.5, 42.79], [2.61, 3.38, 42.71], [2.62, 7.15, 42.7], [3.88, 5.26, 42.62], [5.24, 5.26, 40.8], [2.63, 5.26, 40.8], [1.37, 3.45, 40.8], [1.36, 7.07, 40.8], [3.88, 5.27, 38.99], [2.61, 7.14, 38.9], [2.62, 3.39, 38.9], [3.88, 1.5, 38.81], [5.24, 1.5, 37.0], [2.63, 1.5, 36.99], [1.37, 7.21, 36.99], [1.36, 3.31, 36.99], [3.88, 1.5, 35.18], [2.61, 3.38, 35.09], [2.62, 7.15, 35.09], [3.88, 5.26, 35.0], [5.24, 5.27, 33.19], [2.63, 5.27, 33.19], [1.37, 3.46, 33.18], [1.37, 7.09, 33.19], [3.89, 5.28, 31.38], [2.65, 7.18, 31.31], [2.6, 3.4, 31.26], [3.91, 1.54, 31.18], [5.26, 1.57, 29.37], [2.64, 1.53, 29.37], [1.34, 7.23, 29.44], [1.44, 3.31, 29.32], [3.9, 1.46, 27.52], [2.15, 7.43, 27.46]], "largest_force_eV_per_A": 0.073}, "notes_on_the_results": {"warnings": ["Cu₃VS₄'s bare levels, and so the dipole, are those of its partly filled plane, and may be far from a real surface's. So may the line-up, where the crystals hardly bond.", "Alone, the slab of Cu₃VS₄ has rearranged, moving an atom of Cu by 3.9 Å. Its bare levels are that slab's, and the work is measured against it.", "The joined cell is the search's own, and wasn't started again from the lower bare film, so it may not be the lowest. A lower one would have a higher work, and could have another line-up and dipole.", "The comparison with measurements had each search's own bare slabs and joined cell, so it doesn't test a work that is found this way."]}, "run_times": ["structure search with the learned potential PET-MAD and D3 (118 atoms): 289 s on 16 vCPUs (AMD EPYC).", "r²SCAN+rVV10 potentials and edges of a bulk crystal in our DFT code, 2 runs (8 to 20 atoms): 8 to 12 s each on 16 vCPUs (AMD EPYC).", "HSE06 band edges of a bulk crystal in our DFT code, 2 runs (8 to 20 atoms): 13 to 19 s each on 16 vCPUs (AMD EPYC).", "r²SCAN+rVV10 relaxation of a slab in our DFT code, 3 runs (48 to 118 atoms): 87 to 1,009 s each on 16 vCPUs (AMD EPYC, Intel Xeon).", "r²SCAN+rVV10 single point of a slab in our DFT code, 3 runs (48 to 118 atoms): 38 to 879 s each on 16 vCPUs (AMD EPYC, Intel Xeon).", "r²SCAN+rVV10 relaxation of the film that starts from the table's slab in our DFT code (48 atoms): 68 s on 16 vCPUs (Intel Xeon).", "r²SCAN+rVV10 single point of the film that starts from the table's slab in our DFT code (48 atoms): 58 s on 16 vCPUs (Intel Xeon).", "HSE06 band edges of YCrO₃, at listed points and over the zone, in our DFT code (20 atoms): 31 s on 16 vCPUs (AMD EPYC).", "HSE06 band edges of Cu₃VS₄, at listed points and over the zone, in our DFT code (8 atoms): 15 s on 16 vCPUs (Intel Xeon)."]}